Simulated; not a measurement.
{"material": "I4/mcm Ba₃SiO₅(001) on P4/nmm WO₃(001)", "family": "junctions of semiconductors and insulators", "design": {"substrate": "WO3", "film": "Ba3SiO5", "fit": 1}, "method": "One abrupt interface between two stoichiometric slabs in vacuum, at 0 K, with the film strained to the substrate. Indices are on the axes of each space group's standard setting. Each crystal was relaxed beforehand in r²SCAN+rVV10 in VASP. The learned potential PET-MAD ranked its faces and endings, and with D3 chose the arrangement, and but for magnetic metals and some other magnets set the film's thinning and inner displacements and each slab's far face, which DFT holds as they are. r²SCAN+rVV10 in our DFT code (PAW, 480 eV, dipole correction) relaxed up to 6 Å on each side of the interface, and the same atoms of each slab alone, for up to three pairs of endings. The values are those of the pair with the highest work of separation less the cost of its two cuts, which is the potential's less what the bare slabs gain in DFT. Band edges are those of the unstrained bulk crystals in HSE06, plus any spin–orbit shift from r²SCAN in VASP, lined up by the atoms' potentials in each slab's middle, and followed to the interface along any field there.", "check_against_measurements": {"summary": "The valence offsets were compared with published measurements on 103 pairs, whatever face was measured, and the conduction offsets on 40, many of them derived from measured gaps. They were 0.91 and 0.93 eV off (root mean square). Half of the valence offsets were within 0.38 eV, but 19 missed by over 1 eV, and the worst by 3.9 eV. Sorted afterwards, those with a face that is said to be made neutral by a partly filled plane, or with a warning of a field, did no better than predicting no change, and those with a gap of over 6 eV were about 1.2 eV off. The work and the dipole are unchecked. About a fifth of the library was added after this comparison: most of its magnets, ordered alloys and semimetals, every crystal of over 24 atoms, and those with Pr, Nd or a noble gas.", "properties": {"valence offset": {"bar": "missed, with a mean error in a change of 0.92 eV, against a bar of 0.35 and 1.76 for predicting no change", "least_change_taken_as_resolved": "0.95 eV"}, "conduction offset": {"bar": "missed, with a mean error in a change of 0.70 eV, against a bar of 0.35 and 1.42 for predicting no change", "least_change_taken_as_resolved": "0.95 eV"}}}, "known_limit": "Our DFT code often warns that a k-mesh, which is shifted off Γ, lacks the crystal's symmetry. For 107 bulk crystals with that warning, the HSE06 gaps were within 0.1 eV of VASP's. Its effect on the slabs is untested.", "warnings": ["Nothing tests how far the two crystals would react in time, or whether this interface could be grown. Other faces, endings or oxygen contents can give very different values."], "caution": "Some of these results are doubtful; see the notes after them.", "substrate": {"formula": "WO3", "space_group": "P4/nmm", "lattice_lengths_A": [5.302, 5.302, 3.92], "face": "(001)", "cells_in_the_ending": 1, "outer_planes_before_relaxing": "O, WO₄ at 2.0 Å, W at 2.3 Å (the cut goes through a plane of O₂, and leaves it partly filled, with O)", "on_the_relaxed_bare_face": "each element's outermost atom lies at a depth of 0.0 Å for O and 1.7 Å for W", "hse06_gap_eV": 1.66, "r2scan_rvv10_gap_without_spin_orbit_coupling_eV": 0.94, "spin_orbit_coupling_included": true, "bare_ionisation_energy_eV": 8.52, "bare_electron_affinity_eV": 6.85}, "film": {"formula": "Ba3SiO5", "space_group": "I4/mcm", "lattice_lengths_A": [7.252, 7.252, 11.241], "face": "(001)", "cells_in_the_ending": 1, "outer_planes_before_relaxing": "Ba₂O, O₄ at 1.8 Å, Ba₂Si₂ at 2.8 Å (the cut goes through a plane of Ba₄O₂, and leaves it partly filled, with Ba₂O)", "on_the_relaxed_bare_face": "each element's outermost atom lies at a depth of 0.0 Å for Ba, 0.3 Å for O and 2.7 Å for Si", "note": "The lattice lengths are the unstrained crystal's, and the bare levels the strained film's.", "hse06_gap_eV": 4.94, "r2scan_rvv10_gap_without_spin_orbit_coupling_eV": 3.93, "spin_orbit_coupling_included": true, "bare_ionisation_energy_eV": 2.83, "bare_electron_affinity_eV": -2.11}, "fit": "1 cell of Ba₃SiO₅(001) on 2 of WO₃(001), with [010] along [110], in 56.2 Å² and 168 atoms; the film is strained by +3.4% and +3.4% in the plane and −2.7% along its normal", "values": {"valence_offset_eV": 1.35, "conduction_offset_eV": 4.63, "work_of_separation_J_per_m2": 1.42, "shortest_distance_across_A": 1.86, "interface_dipole_eV": -4.33, "alignment": "staggered (type II), with the lower conduction edge in WO₃ and the higher valence edge in Ba₃SiO₅"}, "standard_errors": {"valence_offset_eV": 0.2, "conduction_offset_eV": 0.2, "interface_dipole_eV": 0.2}, "definitions": {"valence_offset_eV": "The film's valence edge less the substrate's.", "conduction_offset_eV": "The film's conduction edge less the substrate's.", "work_of_separation_J_per_m2": "The energy to part the interface into two relaxed slabs, with the film still strained.", "shortest_distance_across_A": "The shortest distance between an atom of the substrate and one of the film.", "interface_dipole_eV": "How far joining raises the film's levels against the substrate's, from where a common vacuum level puts them.", "standard_errors": "Rough allowances for tied endings, a field in a slab, charge in r²SCAN's bands or a semimetal's gap on the k-mesh. They aren't statistical, and leave out the method's own error."}, "search": ["the learned potential PET-MAD, with D3's dispersion, relaxed 32 placings, and has a work of separation of 1.48 J/m² for this one", "WO₃ ends, before relaxing and in one cell of its face, in O, WO₄ at 2.0 Å, W at 2.3 Å (the cut goes through a plane of O₂, and leaves it partly filled, with O)", "Ba₃SiO₅ ends, before relaxing and in one cell of its face, in Ba₂O, O₄ at 1.8 Å, Ba₂Si₂ at 2.8 Å (the cut goes through a plane of Ba₄O₂, and leaves it partly filled, with Ba₂O)"], "other_endings": [], "bonding": "shortest distance across 1.86 Å (O–W, the film's atom first); contacts within 1.17 times their covalent radii and 0.7 Å of both atoms' shortest: O–W 1.8 per nm² at 1.86 Å, Ba–O 14.2 per nm² at 2.76–3.21 Å", "structure": {"cell_A": [[5.302, 5.302, 0.0], [-5.302, 5.302, 0.0], [0.0, 0.0, 60.48]], "symbols": "O W O O O O W O O W O O O O W O O W O O O O W O O W O O O O W O O W O O O O W O O W O O O O W O O W O O O O W O O W O O O O W O O W O O O O W O O W O O O O W O O W O O O O W O O W O O O O W O Ba Ba O O O O O Ba Ba Si Si O O O O Ba Ba Ba Ba O O O O O O Ba Ba Si Si O O O O Ba Ba Ba Ba O O O O O O Ba Ba Si Si O O O O Ba Ba Ba Ba O O O O O O Ba Ba Si Si O O O O Ba Ba O", "substrate_atoms": 96, "positions_from_the_learned_potential_A": [[-0.0, 2.65, 6.9], [0.01, 2.65, 8.59], [-1.35, 6.6, 8.86], [-3.95, 6.6, 8.86], [1.35, 4.01, 8.85], [3.94, 4.0, 8.85], [-2.65, 5.3, 9.28], [-0.0, 2.66, 10.91], [-2.65, 5.3, 11.0], [0.0, 2.65, 12.67], [-1.33, 6.63, 12.92], [1.33, 1.33, 12.92], [1.33, 3.98, 12.92], [3.98, 3.98, 12.92], [-2.65, 5.3, 13.18], [0.0, 2.65, 14.83], [-2.65, 5.3, 14.93], [0.0, 2.65, 16.59], [-1.33, 6.63, 16.84], [1.33, 1.33, 16.84], [1.33, 3.98, 16.84], [3.98, 3.98, 16.84], [-2.65, 5.3, 17.1], [0.0, 2.65, 18.75], [-2.65, 5.3, 18.85], [0.0, 2.65, 20.51], [-1.33, 6.63, 20.76], [1.33, 1.33, 20.76], [1.33, 3.98, 20.76], [3.98, 3.98, 20.76], [-2.65, 5.3, 21.02], [0.0, 2.65, 22.67], [-2.65, 5.3, 22.77], [0.0, 2.65, 24.43], [-1.33, 6.63, 24.68], [1.33, 1.33, 24.68], [1.33, 3.98, 24.68], [3.98, 3.98, 24.68], [-2.65, 5.3, 24.92], [-0.03, 2.64, 26.58], [-2.64, 5.31, 26.69], [-0.02, 2.57, 28.29], [-1.57, 6.89, 28.59], [1.11, 1.21, 28.69], [1.45, 3.76, 28.8], [4.13, 4.29, 28.59], [-2.48, 5.36, 28.81], [-2.63, 5.4, 30.57], [-0.0, 7.95, 6.9], [0.01, 7.96, 8.59], [3.95, 6.6, 8.86], [1.35, 6.6, 8.86], [-3.96, 4.01, 8.85], [-1.36, 4.0, 8.85], [2.66, 5.3, 9.28], [-0.0, 7.96, 10.91], [2.65, 5.3, 11.0], [0.0, 7.95, 12.67], [-1.33, 1.33, 12.92], [1.33, 6.63, 12.92], [1.33, 9.28, 12.92], [-1.33, 3.98, 12.92], [2.65, 5.3, 13.18], [0.0, 7.95, 14.83], [2.65, 5.3, 14.93], [0.0, 7.95, 16.59], [-1.33, 1.33, 16.84], [1.33, 6.63, 16.84], [1.33, 9.28, 16.84], [-1.33, 3.98, 16.84], [2.65, 5.3, 17.1], [0.0, 7.95, 18.75], [2.65, 5.3, 18.85], [0.0, 7.95, 20.51], [-1.33, 1.33, 20.76], [1.33, 6.63, 20.76], [1.33, 9.28, 20.76], [-1.33, 3.98, 20.76], [2.65, 5.3, 21.02], [0.0, 7.95, 22.67], [2.65, 5.3, 22.77], [0.0, 7.95, 24.43], [-1.33, 1.33, 24.68], [1.33, 6.63, 24.68], [1.33, 9.28, 24.68], [-1.33, 3.98, 24.68], [2.65, 5.3, 24.92], [-0.0, 7.98, 26.7], [2.64, 5.3, 26.7], [0.02, 8.18, 28.48], [-1.51, 1.65, 28.78], [1.17, 6.49, 28.56], [-3.72, 3.88, 28.61], [-1.05, 4.18, 28.76], [2.5, 5.33, 28.82], [2.62, 5.36, 30.57], [-0.49, 7.52, 53.58], [-0.81, 3.01, 53.2], [-0.39, 5.28, 53.38], [-1.34, 7.83, 51.29], [1.72, 8.26, 52.34], [1.3, 2.44, 51.99], [3.04, 6.33, 50.99], [0.19, 5.37, 50.75], [-0.03, 10.34, 50.77], [2.44, 7.84, 50.92], [2.4, 2.46, 50.79], [1.33, 7.91, 49.7], [-3.13, 6.44, 49.83], [-1.62, 3.54, 50.58], [2.19, 3.74, 49.76], [0.5, 2.55, 48.12], [-0.88, 7.85, 48.12], [2.46, 5.89, 48.12], [-2.83, 4.51, 48.12], [5.11, 5.2, 48.12], [-0.19, 5.2, 48.12], [-1.52, 2.59, 46.36], [2.42, 3.87, 46.36], [1.14, 7.8, 46.36], [-2.79, 6.53, 46.36], [5.11, 5.2, 45.38], [-0.19, 5.2, 45.4], [2.46, 2.55, 45.39], [2.46, 7.85, 45.39], [1.14, 2.5, 44.42], [2.51, 6.53, 44.41], [-1.51, 7.9, 44.42], [-2.88, 3.88, 44.42], [0.5, 7.86, 42.66], [-0.88, 2.54, 42.66], [-2.84, 5.89, 42.66], [2.47, 4.51, 42.65], [-0.19, 5.2, 42.66], [5.11, 5.2, 42.65], [-1.52, 7.89, 40.9], [-2.88, 3.87, 40.89], [1.14, 2.5, 40.9], [2.51, 6.53, 40.9], [-0.19, 5.2, 39.91], [5.11, 5.2, 39.93], [2.46, 7.85, 39.92], [2.46, 2.55, 39.92], [1.14, 7.8, 38.95], [-2.8, 6.53, 38.95], [-1.51, 2.59, 38.95], [2.42, 3.88, 38.95], [0.51, 2.58, 37.22], [-0.84, 7.86, 37.05], [2.51, 5.89, 37.21], [-2.83, 4.54, 37.06], [5.13, 5.17, 37.14], [-0.24, 5.21, 37.2], [-1.43, 2.56, 35.48], [2.2, 3.95, 35.51], [1.26, 7.54, 35.56], [-2.94, 6.64, 35.48], [-0.1, 0.19, 34.31], [0.03, 5.17, 34.46], [2.42, 2.66, 34.5], [2.52, 7.8, 34.52], [1.22, 2.6, 33.39], [2.65, 6.56, 33.48], [-1.43, 8.08, 33.76], [-2.99, 3.91, 33.73], [2.33, 8.03, 31.36], [-2.37, 8.03, 31.35], [0.01, 7.92, 30.36]], "relaxed_positions_A": [[-0.0, 2.65, 6.9], [0.01, 2.65, 8.59], [-1.35, 6.6, 8.86], [-3.95, 6.6, 8.86], [1.35, 4.01, 8.85], [3.94, 4.0, 8.85], [-2.65, 5.3, 9.28], [-0.0, 2.66, 10.91], [-2.65, 5.3, 11.0], [0.0, 2.65, 12.67], [-1.33, 6.63, 12.92], [1.33, 1.33, 12.92], [1.33, 3.98, 12.92], [3.98, 3.98, 12.92], [-2.65, 5.3, 13.18], [0.0, 2.65, 14.83], [-2.65, 5.3, 14.93], [0.0, 2.65, 16.59], [-1.33, 6.63, 16.84], [1.33, 1.33, 16.84], [1.33, 3.98, 16.84], [3.98, 3.98, 16.84], [-2.65, 5.3, 17.1], [0.0, 2.65, 18.75], [-2.65, 5.3, 18.85], [0.0, 2.65, 20.51], [-1.33, 6.63, 20.76], [1.33, 1.33, 20.76], [1.33, 3.98, 20.76], [3.98, 3.98, 20.76], [-2.65, 5.3, 21.02], [0.0, 2.65, 22.67], [-2.65, 5.3, 22.77], [0.0, 2.65, 24.43], [-1.33, 6.63, 24.68], [1.33, 1.33, 24.68], [1.33, 3.98, 24.68], [3.98, 3.98, 24.68], [-2.65, 5.3, 24.93], [-0.02, 2.62, 26.57], [-2.64, 5.31, 26.69], [-0.01, 2.55, 28.29], [-1.58, 6.92, 28.52], [1.11, 1.18, 28.67], [1.49, 3.73, 28.79], [4.17, 4.33, 28.53], [-2.45, 5.37, 28.81], [-2.58, 5.41, 30.56], [-0.0, 7.95, 6.9], [0.01, 7.96, 8.59], [3.95, 6.6, 8.86], [1.35, 6.6, 8.86], [-3.96, 4.01, 8.85], [-1.36, 4.0, 8.85], [2.66, 5.3, 9.28], [-0.0, 7.96, 10.91], [2.65, 5.3, 11.0], [0.0, 7.95, 12.67], [-1.33, 1.33, 12.92], [1.33, 6.63, 12.92], [1.33, 9.28, 12.92], [-1.33, 3.98, 12.92], [2.65, 5.3, 13.18], [0.0, 7.95, 14.83], [2.65, 5.3, 14.93], [0.0, 7.95, 16.59], [-1.33, 1.33, 16.84], [1.33, 6.63, 16.84], [1.33, 9.28, 16.84], [-1.33, 3.98, 16.84], [2.65, 5.3, 17.1], [0.0, 7.95, 18.75], [2.65, 5.3, 18.85], [0.0, 7.95, 20.51], [-1.33, 1.33, 20.76], [1.33, 6.63, 20.76], [1.33, 9.28, 20.76], [-1.33, 3.98, 20.76], [2.65, 5.3, 21.02], [0.0, 7.95, 22.67], [2.65, 5.3, 22.77], [0.0, 7.95, 24.43], [-1.33, 1.33, 24.68], [1.33, 6.63, 24.68], [1.33, 9.28, 24.68], [-1.33, 3.98, 24.68], [2.65, 5.31, 24.93], [0.02, 7.99, 26.63], [2.64, 5.31, 26.69], [0.03, 8.22, 28.45], [-1.52, 1.66, 28.77], [1.15, 6.46, 28.53], [-3.68, 3.86, 28.59], [-1.0, 4.2, 28.73], [2.49, 5.31, 28.81], [2.63, 5.36, 30.56], [-0.49, 7.55, 53.57], [-0.82, 3.04, 53.19], [-0.4, 5.31, 53.37], [-1.35, 7.86, 51.28], [1.71, 8.28, 52.34], [1.29, 2.46, 51.98], [3.03, 6.36, 50.99], [0.19, 5.39, 50.75], [-0.04, 10.36, 50.76], [2.43, 7.87, 50.92], [2.39, 2.49, 50.78], [1.32, 7.93, 49.7], [-3.14, 6.47, 49.83], [-1.63, 3.57, 50.58], [2.19, 3.76, 49.75], [0.49, 2.58, 48.12], [-0.89, 7.87, 48.12], [2.45, 5.92, 48.12], [-2.84, 4.53, 48.12], [5.1, 5.23, 48.12], [-0.2, 5.22, 48.12], [-1.52, 2.62, 46.36], [2.41, 3.9, 46.36], [1.13, 7.83, 46.36], [-2.8, 6.55, 46.36], [5.1, 5.22, 45.37], [-0.2, 5.22, 45.4], [2.45, 2.58, 45.38], [2.45, 7.88, 45.38], [1.13, 2.53, 44.41], [2.5, 6.55, 44.41], [-1.52, 7.92, 44.41], [-2.89, 3.9, 44.41], [0.49, 7.88, 42.65], [-0.89, 2.57, 42.65], [-2.85, 5.92, 42.65], [2.46, 4.53, 42.65], [-0.2, 5.23, 42.65], [5.1, 5.22, 42.65], [-1.52, 7.92, 40.89], [-2.89, 3.9, 40.89], [1.13, 2.53, 40.89], [2.5, 6.55, 40.89], [-0.2, 5.22, 39.91], [5.1, 5.22, 39.93], [2.45, 7.88, 39.92], [2.45, 2.57, 39.92], [1.13, 7.83, 38.95], [-2.8, 6.55, 38.94], [-1.52, 2.62, 38.94], [2.41, 3.9, 38.95], [0.51, 2.59, 37.22], [-0.88, 7.88, 37.1], [2.49, 5.93, 37.22], [-2.84, 4.54, 37.12], [5.12, 5.2, 37.06], [-0.23, 5.24, 37.11], [-1.45, 2.6, 35.46], [2.22, 3.94, 35.49], [1.24, 7.66, 35.56], [-2.96, 6.63, 35.48], [-0.11, 0.12, 34.39], [-0.02, 5.21, 34.49], [2.42, 2.65, 34.5], [2.5, 7.85, 34.53], [1.22, 2.61, 33.37], [2.58, 6.57, 33.5], [-1.43, 8.03, 33.74], [-2.98, 3.92, 33.65], [2.33, 8.01, 31.41], [-2.41, 8.03, 31.42], [-0.01, 7.94, 30.28]], "largest_force_eV_per_A": 0.044}, "notes_on_the_results": {"warnings": ["The slab of WO₃ carries a field, by which its levels are put 0.18 eV lower at the interface than in its middle. The values are less sure for that.", "WO₃'s bare levels, and so the dipole, are those of its partly filled plane, and may be far from a real surface's. So may the line-up, where the crystals hardly bond.", "Alone, the slab of Ba₃SiO₅ has states deep in its gap, as a face that isn't fully reconstructed does. Its bare levels, the dipole and the work may therefore be far from a real surface's, and so may the line-up where the crystals hardly bond.", "In r²SCAN's narrower gaps the two crystals' bands overlap, so charge that passes between them may make the offsets too small.", "The joined cell has rearranged, moving an atom of Ba in Ba₃SiO₅ by 3.2 Å, and another search could end elsewhere."]}, "run_times": ["structure search with the learned potential PET-MAD and D3 (168 atoms): 792 s on 16 vCPUs (AMD EPYC).", "r²SCAN+rVV10 potentials and edges of a bulk crystal in our DFT code, 2 runs (8 to 18 atoms): 8 to 9 s each on 16 vCPUs (AMD EPYC, Intel Xeon).", "HSE06 band edges of a bulk crystal in our DFT code, 2 runs (8 to 18 atoms): 5 to 22 s each on 16 vCPUs (AMD EPYC, Intel Xeon).", "r²SCAN+rVV10 relaxation of a slab in our DFT code, 3 runs (72 to 168 atoms): 50 to 421 s each on 16 vCPUs (AMD EPYC).", "r²SCAN+rVV10 single point of a slab in our DFT code, 3 runs (72 to 168 atoms): 61 to 346 s each on 16 vCPUs (AMD EPYC)."]}